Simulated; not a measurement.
{"property": "how strain changes a point defect's energies", "host": "monoclinic ZrO2", "formula": "ZrO2", "defect": "Ge on a site of Zr paired with Ta on a site of Zr", "symbol": "Ge_Zr–Ta_Zr", "method": "Plane-wave PAW DFT, in a supercell of 144 sites with one k-point away from Γ, Gaussian smearing of 0.01 eV and no symmetry, at 0 K and without vibrations, dispersion or spin–orbit coupling. Each charge starts from its own lowest site, structure and spin, which a search of many sites, rebonded shapes and random moves had found in r²SCAN and HSE06, without strain and with an older build. HSE06 relaxed the atoms to 0.005 eV/Å without strain, and to 0.01 at each strain of the series. DD-r²SCAN and r²SCAN each moved the atoms again, without strain. Each method has its own lattice and elastic constants, and its cutoff's middle is 510 eV in HSE06, 570 eV in DD-r²SCAN and 570 eV in r²SCAN. DD-r²SCAN is a dielectric-dependent global hybrid on r²SCAN, whose 20.6% of exact exchange is the inverse of r²SCAN's optical permittivity. Each relaxed cell was searched for lower electronic states. A strained one starts from the unstrained structure and magnetic order, so another form may come lower under strain. Dipoles come from the stress less the perfect supercell's, averaged over the defect's own symmetry. Charged formation energies have Kumagai and Oba's correction, with r²SCAN's static permittivity and its slope in the strain. Their dipoles take the band edge's own slope, in place of the program's estimated offset.", "known_error": "Against measurements, and as a share of their mean size, HSE06 missed the volumes of 12 dopants in Si, Ge, GaAs and diamond by 20% on average, the pressure shifts of 16 levels in Si, Ge, GaAs and InP by 19%, and the traceless dipoles of 6 defects in Si and diamond by 26%, with every clear sign right. Most of those levels' shifts are largely the band's own. No other host was checked, and so no oxide or nitride.", "definitions": "Strain and stress are positive in tension. The conventional cell's a lies along x and its b in the plane of x and y, and tensors are listed as xx, yy, zz, yz, xz and xy. The elastic dipole is minus the formation energy's slope in the strain, with the atoms' chemical potentials fixed. The relaxation volume is that energy's slope in the pressure, where 1 Å³ is 6.24 meV/GPa. It's the crystal's change of volume at a fixed number of sites. An atom's listed neighbours are only its nearest, and may leave out bonds that are over about a tenth longer. A charged defect's values depend on where its electrons go, and have the Fermi level tied to the valence band's top unless they name the conduction band. Where a strain splits either edge, dipoles and slopes take its mean, while the series takes the highest valence state and the lowest conduction one. Under biaxial strain the crystal is a film on the named plane with a free face, and under uniaxial stress a bar along the named direction with free sides, both by linear elasticity. The values hold only for the printed form and its copies under the host's symmetry. Any form on an unlike site or along an unlike bond wasn't strained, though it can lie close in energy and have slopes of the other sign.", "notes": ["By the search it can also take the charge -2 and +2, at which it wasn't strained."], "host_crystal": {"space_group": "P2_1/c", "a_b_c_Å": {"HSE06": [5.15, 5.197, 5.323], "DD-r²SCAN": [5.135, 5.199, 5.305], "r²SCAN": [5.153, 5.225, 5.33]}, "β_in_HSE06_degrees": 99.6, "volume_per_atom_Å3": {"HSE06": 11.71, "DD-r²SCAN": 11.65, "r²SCAN": 11.8}, "bulk_modulus_GPa": {"HSE06": 203, "DD-r²SCAN": 185, "r²SCAN": 176}, "elastic_constants_in_HSE06_GPa": {"C11": 344, "C12": 177, "C13": 107, "C15": 45, "C22": 393, "C23": 170, "C25": -6, "C33": 293, "C35": 1, "C44": 87, "C46": -10, "C55": 92, "C66": 130}, "band_gap_eV": {"HSE06": 5.3, "DD-r²SCAN": 6.02, "r²SCAN": 4.15}, "gap_under_pressure_meV_per_GPa": {"HSE06": -3.6, "DD-r²SCAN": 1.9, "r²SCAN": 0.8}, "dipole_to_add_per_unit_charge_for_the_conduction_band_in_HSE06_eV": [0.1, 3.7, -3.5, 0.0, -2.1, 0.0]}, "states": [{"charge": 1, "net_spin_μB": 0, "structure_in_HSE06": {"point_group_within_0.1_Å": "1", "in_words": "One Ta has 7 O at 1.94 to 2.29 Å, and lies on a site of Zr, which in the perfect crystal has 7 neighbours at a mean 2.15 Å. One Ge has 5 O at 1.85 to 1.95 Å and 1 O at 2.17 Å, and lies 0.21 Å from a site of Zr, which in the perfect crystal has 7 neighbours at a mean 2.15 Å. The host's other largest moves are O by 0.43 Å and O by 0.39 Å.", "nearest_atoms_Å": ["Ta -0.14 -1.08 1.40", "Ge 0.14 1.08 -1.40", "O -1.39 2.12 -1.56", "O 0.93 2.15 -0.02", "O -0.52 0.37 -3.06", "O -0.75 -0.33 -0.46", "O -1.35 0.26 2.10", "O 1.50 -0.31 0.71", "O 1.66 0.02 -2.02", "O -1.75 -2.19 1.03", "O 0.46 -2.54 2.72", "O 1.31 2.56 -2.50", "O 0.88 -0.10 3.08", "O 0.89 -2.71 0.17"]}, "Bader_charges_and_volumes_in_HSE06": "Ta +3.09 e and 9.0 Å³; Ge +2.55 e and 6.6 Å³; the perfect host's O -1.36 e and 12.7 Å³; the perfect host's Zr +2.73 e and 9.8 Å³", "elastic_dipole_eV": {"HSE06": [-15.8, -16.3, -2.3, -1.0, 1.7, -4.1], "DD-r²SCAN": [-17.0, -18.7, -3.4, -0.9, 1.8, -4.4], "r²SCAN": [-15.3, -17.0, -2.7, -0.7, 1.6, -4.3]}, "relaxation_volume_Å3": {"HSE06": -7.8, "DD-r²SCAN": -8.5, "r²SCAN": -8.1}, "relaxation_volume_with_the_Fermi_level_at_the_conduction_band_Å3": {"HSE06": -8.4, "DD-r²SCAN": -8.2, "r²SCAN": -7.9}, "slopes_of_the_formation_energy": {"meV_per_%_of_biaxial_strain": {"(0 0 1)": {"HSE06": 307, "DD-r²SCAN": 328, "r²SCAN": 301}}, "meV_per_%_of_strain_under_uniaxial_stress": {"[1 0 0]": {"HSE06": 98, "DD-r²SCAN": 96, "r²SCAN": 88}}}}, {"charge": -1, "net_spin_μB": 0, "structure_in_HSE06": {"point_group_within_0.1_Å": "1", "in_words": "One Ge has 3 O at 1.93 to 2.02 Å, and lies 0.29 Å from a site of Zr, which in the perfect crystal has 7 neighbours at a mean 2.15 Å. One Ta has 7 O at 1.95 to 2.25 Å, and lies on a site of Zr, which in the perfect crystal has 7 neighbours at a mean 2.15 Å. The host's other largest moves are O by 0.32 Å.", "nearest_atoms_Å": ["Ge 1.25 -1.26 0.24", "Ta -1.25 1.26 -0.24", "O 2.83 -2.34 0.48", "O -0.85 0.03 1.21", "O 2.20 0.24 -0.58", "O -2.93 0.24 -0.53", "O -2.43 2.71 0.46", "O 1.74 -0.58 2.08", "O -0.36 -0.04 -1.57", "O 0.23 2.41 -1.17", "O -2.07 2.02 -2.08", "O -0.12 2.38 1.36"]}, "Bader_charges_and_volumes_in_HSE06": "Ge +1.46 e and 12.9 Å³; Ta +3.10 e and 9.0 Å³", "elastic_dipole_eV": {"HSE06": [8.3, 2.8, 1.4, -0.4, 1.2, 1.4], "DD-r²SCAN": [9.5, 2.5, 3.1, -0.5, 1.1, 1.5], "r²SCAN": [8.5, 2.0, 2.6, -0.5, 1.0, 1.3]}, "relaxation_volume_Å3": {"HSE06": 3.3, "DD-r²SCAN": 4.8, "r²SCAN": 4.4}, "relaxation_volume_with_the_Fermi_level_at_the_conduction_band_Å3": {"HSE06": 3.8, "DD-r²SCAN": 4.5, "r²SCAN": 4.3}, "slopes_of_the_formation_energy": {"meV_per_%_of_biaxial_strain": {"(0 0 1)": {"HSE06": -94, "DD-r²SCAN": -85, "r²SCAN": -75}}, "meV_per_%_of_strain_under_uniaxial_stress": {"[1 0 0]": {"HSE06": -64, "DD-r²SCAN": -77, "r²SCAN": -70}}}}], "levels": [{"transition": "(+1/-1)", "notes": ["These charges' lowest forms are different centres, on unlike sites, along unlike axes or with their parts exchanged. So this level and its shifts hold only if the defect can move from one to the other."], "above_the_valence_band_eV": {"HSE06": 3.68, "DD-r²SCAN": 4.17, "r²SCAN": 2.91}, "growth_of_its_distance_from_the_valence_band_meV_per_GPa": {"HSE06": 34, "DD-r²SCAN": 42, "r²SCAN": 39}, "growth_of_its_distance_from_the_conduction_band_meV_per_GPa": {"HSE06": -38, "DD-r²SCAN": -40, "r²SCAN": -38}}], "agreement_of_the_methods": "Each of the defect's volumes and slopes has 3 methods. Of the 10 that aren't close to zero, they agree on every sign, and their range is a median 12% of the largest size. They agree on the order of the charges' volumes.", "series_in_HSE06": {"hydrostatic_pressure": {"volume_change_%": [-1.5, 0.0, 1.5], "pressure_GPa": [2.91, 0.0, -3.05], "band_gap_eV": [5.294, 5.296, 5.311], "charge_+1": {"change_in_formation_energy_meV": [-153, 0, 129], "the_same_at_the_conduction_band_meV": [-155, 0, 144], "mean_distance_from_Ta_to_its_5_nearest_O_Å": [2.002, 2.004, 2.006], "mean_distance_from_Ge_to_its_5_nearest_O_Å": [1.914, 1.912, 1.901]}, "charge_-1": {"change_in_formation_energy_meV": [72, 0, -56], "mean_distance_from_Ge_to_its_3_nearest_O_Å": [1.974, 1.972, 1.973], "mean_distance_from_Ta_to_its_6_nearest_O_Å": [2.034, 2.039, 2.045]}, "(+1/-1)_between_different_centres_above_the_valence_band_eV": [3.796, 3.683, 3.591]}, "biaxial_strain_on_(0 0 1)": {"strain_%": [-2.0, -1.0, 0.0, 1.0, 2.0], "stress_GPa": [-8.19, -4.09, 0.0, 3.97, 7.74], "volume_change_per_unit_strain": 1.05, "band_gap_eV": [5.553, 5.396, 5.296, 5.226, 5.17], "rise_of_the_valence_top_beyond_its_mean_slope_meV": [-42, -12, 0, -10, -36], "charge_+1": {"change_in_formation_energy_meV": [-710, -334, 0, 275, 476], "the_same_at_the_conduction_band_meV": [-454, -235, 0, 205, 350], "mean_distance_from_Ta_to_its_5_nearest_O_Å": [1.992, 1.998, 2.004, 2.009, 2.012], "mean_distance_from_Ge_to_its_5_nearest_O_Å": [1.899, 1.907, 1.912, 1.908, 1.902]}, "charge_-1": {"change_in_formation_energy_meV": [168, 90, 0, -100, -213], "mean_distance_from_Ge_to_its_3_nearest_O_Å": [1.967, 1.97, 1.972, 1.972, 1.972], "mean_distance_from_Ta_to_its_6_nearest_O_Å": [2.027, 2.033, 2.039, 2.045, 2.05]}, "(+1/-1)_between_different_centres_above_the_valence_band_eV": [4.123, 3.896, 3.683, 3.496, 3.339]}, "uniaxial_stress_along_[1 0 0]": {"strain_%": [-1.0, 0.0, 1.0], "stress_GPa": [-2.3, 0.0, 2.43], "volume_change_per_unit_strain": 0.47, "band_gap_eV": [5.296, 5.296, 5.285], "charge_+1": {"change_in_formation_energy_meV": [-94, 0, 97], "the_same_at_the_conduction_band_meV": [-95, 0, 86], "mean_distance_from_Ta_to_its_5_nearest_O_Å": [2.003, 2.004, 2.006], "mean_distance_from_Ge_to_its_5_nearest_O_Å": [1.911, 1.912, 1.912]}, "charge_-1": {"change_in_formation_energy_meV": [62, 0, -65], "mean_distance_from_Ge_to_its_3_nearest_O_Å": [1.976, 1.972, 1.968], "mean_distance_from_Ta_to_its_6_nearest_O_Å": [2.037, 2.039, 2.041]}, "(+1/-1)_between_different_centres_above_the_valence_band_eV": [3.762, 3.683, 3.602]}}, "run_times": ["HSE06 relaxation and search for lower states of the perfect supercell, in the DFT code (144 atoms): 37 s on one H200.", "HSE06 relaxation and search for lower states, in the DFT code, 2 runs (144 atoms): 38 to 52 s each on one H100.", "HSE06 relaxations and searches for lower states under strain of the perfect supercell, in the DFT code, 2 runs (144 atoms): 54 to 107 s each on one H100.", "HSE06 relaxations and searches for lower states under strain of the perfect supercell, in the DFT code (144 atoms): 51 s on one H200.", "HSE06 relaxations and searches for lower states under strain, in the DFT code, 2 runs (144 atoms): 228 to 259 s each on one H100.", "DD-r²SCAN relaxation and search for lower states of the perfect supercell, in the DFT code (144 atoms): 49 s on one H200.", "DD-r²SCAN relaxation and search for lower states, in the DFT code, 2 runs (144 atoms): 48 to 56 s each on one H100.", "r²SCAN relaxation and search for lower states of the perfect supercell, in the DFT code (144 atoms): 147 s on 8 vCPUs (AMD EPYC).", "r²SCAN relaxation and search for lower states, in the DFT code, 2 runs (144 atoms): 302 to 310 s each on 8 vCPUs (AMD EPYC 9755)."]}